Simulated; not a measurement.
{"film": "amorphous In–Ga–Zn oxide (In:Ga:Zn = 2:1:2)", "defect": "an oxygen vacancy", "series": "Oxygen vacancies in amorphous In–Ga–Zn oxide (In:Ga:Zn = 2:1:2), from site to site", "method": "Plane-wave PAW DFT in our DFT code, at the one k-point (¼, ¼, ¼) and at the film's own fixed lattice. r²SCAN found the structures, with the middle of a smooth cutoff at 330 eV in the searches and then at 540 eV. HSE06, DD-PBE0 and HISS are single points at those structures, at 510 eV. DD-PBE0 has 1/ε∞ = 0.265 of exact exchange, by the film's calculated ε∞, and HISS is a double range-separated hybrid. An even number of electrons was relaxed without spin, and then tested for a lower magnetic state in r²SCAN, but in the hybrids only at saddles with a narrow gap. \"HSE06, relaxed\" is no single point, but has each structure converged again in HSE06. At each charge DFT relaxed starting structures about the site, and for a full shell that stayed there a learned potential proposed more. The lowest form at the site was taken, which needn't be the lowest in the cell. Where hops were searched, it then settled, step by step, into any lower minimum that it reaches with its electrons kept, either over less than 0.2 eV or, if that minimum is no hop away, by a way no higher than its lowest hop. Values are for the settled form unless they say otherwise. A vacancy lies at that O site of the perfect film which is left over when all O are matched to those by the least movement, so it can move while trapped electrons stay on some of the same metals. An ionised one often settles at another site, and its main level then includes that move. Annealing, which wasn't done, would let an ionised one find lower sites and the glass close up further about it, and so raise its levels. A hop moves an O or H by over 1.5 Å to another site, or changes what an H is bonded to. It keeps any trapped electrons at every minimum and saddle on its way, and in r²SCAN has a barrier back of at least 0.15 eV. Its barrier is r²SCAN's highest saddle over the start, with no zero-point energy or correction for images. Where it has several, those within 0.1 eV of that one were tested too, and some lower ones, as where its prefactor is large. Its rate adds the waiting time over any of them that lengthens the wait by a quarter or more in some method. An untested one may still be the slowest. A rate is along that one way, and counts no time in any minimum but the start. A hop's end may fall further. A single hop may be undone, so these aren't the activation energies of diffusion. Climbing-image nudged elastic bands (NEBs) ran towards the likeliest neighbouring minima. A saddle was sought at each hump, and any that converged was relaxed down both sides, until saddles, or NEBs with no hump, joined the two ends, or a few rounds had run. The lowest hops found are given, with each sort of end in turn. Rates are from harmonic transition-state theory with quantum modes and no thermal expansion, times Skodje and Truhlar's tunnelling factor for a parabolic barrier. A prefactor is one saddle's rate divided by exp(−barrier/kT), so it includes the zero-point energy, which the barrier leaves out. Every method's rate has r²SCAN's prefactor, in which any other mode within 15 cm⁻¹ of zero counts as 15. The modes are the whole cell's, at the lower cutoff. Structures and charges are r²SCAN's. In, Ga and Zn count as bonded to O within 2.65, 2.35 and 2.5 Å, and to H within 2.45, 2.2 and 2.25. A bond to O is broken or made if it passes that by 0.15 Å on both sides. Coordinates are in Å from the O, the vacant site, the H or the middle of two H.", "film's_making": "The film is modelled by 7 cubic, periodic and stoichiometric cells of 161 atoms, with no surface and no hydrogen of their own. A learned potential cooled each from a melt, at 10 K/ps from 1,900 to 700 K, at no pressure. 1 more of this film's cells was dropped for beginning to crystallise. r²SCAN relaxed the cells to zero pressure, though a cube keeps a shear stress of about 1 GPa, and aged them: it put a vacancy (neutral, and +2) or a proton at each O, or a hydride beside each metal atom, relaxed, undid that and relaxed again, and kept any form that was over 0.04 eV lower with no O–O or metal–metal bond. A wider search can still find lower ones. A sputtered or ALD film isn't made so, and its structure may differ.", "known_errors": "At 34 sites r²SCAN's search was repeated with twice the effort and another seed. Of their 50 lowest barriers, 37 stayed within 0.05 eV. The rest moved by a median of 24%, and three several-fold, mostly as the defect began in another form. At the full cutoff and with opposite finite differences, 12 hops' r²SCAN prefactors moved by 0.08 of a decade (root mean square; 20%), but the harmonic approximation itself wasn't tested. Converged again in cells eight times as large, in r²SCAN at the lower cutoff, 61 barriers moved by 0.10 eV (root mean square; 12% of their mean), and most where the defect rearranges the film widely. Nine more had saddles whose filled level lay over r²SCAN's conduction edge or within 0.3 eV of it, and at least four of those ionised. Even with their electrons kept at the defect, the nine fell by 25% on average (17% in HSE06 at those structures), and two by over 75%. At the same structures, 31 r²SCAN barriers differed in VASP by 0.05 eV (root mean square; 6%). Against the RPA at the same structures, 36 barriers of defects with H were on average 12% lower in r²SCAN, and 7 to 8% in HSE06 and DD-PBE0, while HISS's scattered by 12%. For 24 of bare vacancies, the root mean square difference was 5% in HSE06 and DD-PBE0, 10% in r²SCAN and 14% in HISS. ", "lab_check": "We found no measured barrier or rate that is known to be this defect's, so these values are unchecked. Models of films' anneals and transistors' drift that were built on like calculations have missed their tests against measurements.", "cell": {"atoms": "In28 Ga14 Zn28 O91", "side_Å": 12.72, "film's_density_g/cm³": 6.03}, "site": "cell 4, site 93 (InZn3), an O that was chosen at random, apart from its cell's others, but its defect then led to a lower form of the cell, in which it needn't be a typical one", "charges": [{"charge": "+2", "start": {"vacant_O_site_in_the_perfect_film": {"its_metals_(and_how_many_O_each_has)": "Zn at 1.90 Å (4 O), Zn at 1.93 Å (4 O), Zn at 2.06 Å (4 O), In at 2.20 Å (5 O)", "Bader_charge_e": -1.27, "electron's_potential_energy_over_the_mean_at_O_eV": -0.1}}, "search": "11 relaxations at neighbouring places, 41 NEBs and 38 saddles", "hops": [{"hop": "the vacancy moves", "saddles_on_the_way": 4, "at_the_highest": "a rearrangement on the way", "film's_change": {"furthest_move": "O by 1.68 Å", "move_over_0.5_Å": "4 O, 3 Zn and 1 In", "bonds_broken": "2 In–O, 1 Ga–O and 3 Zn–O", "bonds_made": "2 In–O and 5 Zn–O"}, "saddle": {"its_unstable_mode_moves_most": "O", "moving_O's_metals": "Zn at 1.93 Å (4 O), Zn at 1.95 Å (4 O), In at 2.15 Å (5 O)", "atoms_within_3.5_Å_of_the_moving_O_xyz": "O 0.00 0.00 0.00; Zn 1.83 0.58 0.21; Zn -0.63 0.23 1.84; In -0.04 -1.12 -1.83; O 2.33 -1.04 1.23; Zn -0.43 2.94 0.02; O -1.40 2.05 1.64; O -1.40 0.14 -2.68; O 1.43 -2.41 -1.17; In 0.98 -2.60 1.24; O -1.90 -2.11 -1.20; Ga -2.31 -2.11 0.68; O -2.13 -1.04 2.22; O -1.92 2.60 -0.98; O 2.48 1.76 1.66; O 0.35 0.20 3.46", "imaginary_wavenumber_cm⁻¹": 56}, "end": {"metals_about_the_emptied_site": "In2GaZn"}, "end_over_the_start_eV": {"r²SCAN": 0.47, "HSE06": 0.55, "DD-PBE0": 0.57, "HISS": 0.64}, "barrier_eV": {"r²SCAN": 0.67, "HSE06": 0.78, "DD-PBE0": 0.8, "HISS": 0.88, "HSE06, relaxed": 0.81}, "barrier's_range_across_methods": {"eV": 0.21, "percent_of_their_mean": 27}, "zero-point_change_eV": -0.05, "other_saddles_that_slow_it": [{"over_r²SCAN's_highest_eV": {"r²SCAN": -0.05, "HSE06": -0.04, "DD-PBE0": -0.04, "HISS": 0.0}, "imaginary_wavenumber_cm⁻¹": 115, "zero-point_change_eV": -0.05, "prefactor_THz": {"100 °C": 65.0, "250 °C": 56.0, "400 °C": 53.0}}], "rates": {"100 °C": {"prefactor_THz": 76.0, "log10_of_the_rate_per_second": {"r²SCAN": 4.8, "HSE06": 3.2, "DD-PBE0": 3.0, "HISS": 1.7, "HSE06, relaxed": 2.8}, "range_in_decades": 3.1}, "250 °C": {"prefactor_THz": 69.0, "log10_of_the_rate_per_second": {"r²SCAN": 7.3, "HSE06": 6.1, "DD-PBE0": 6.0, "HISS": 5.0, "HSE06, relaxed": 5.9}, "range_in_decades": 2.3}, "400 °C": {"prefactor_THz": 66.0, "log10_of_the_rate_per_second": {"r²SCAN": 8.7, "HSE06": 7.8, "DD-PBE0": 7.6, "HISS": 6.9, "HSE06, relaxed": 7.5}, "range_in_decades": 1.8}}, "notes": ["At the end, relaxing in HSE06 led to another structure, with a move of 1.0 Å, so that has no value.", "Its rates count the other saddle given too, while the barrier and the prefactor beside them are those of r²SCAN's highest alone. A height over it is from single points at both saddles, as the search left them, with spin tested only at a narrow gap. Relaxed HSE06 takes HSE06's."]}, {"hop": "the vacancy moves", "saddles_on_the_way": 5, "at_the_highest": "a rearrangement on the way", "film's_change": {"furthest_move": "O by 3.81 Å", "move_over_0.5_Å": "4 O, 3 Zn and 1 In", "bonds_broken": "2 In–O, 1 Ga–O and 4 Zn–O", "bonds_made": "3 In–O and 5 Zn–O"}, "saddle": {"its_unstable_mode_moves_most": "Zn", "moving_O's_metals": "Zn at 1.86 Å (3 O), Zn at 1.91 Å (3 O), Zn at 1.95 Å (4 O), In at 2.51 Å (6 O)", "atoms_within_3.5_Å_of_the_moving_O_xyz": "O 0.00 0.00 0.00; Zn -1.73 -0.53 -0.44; Zn 1.16 0.56 -1.41; Zn 0.93 -1.69 0.28; In 1.04 1.19 1.95; O 1.83 -0.79 1.76; O 2.40 -0.94 -1.12; O -2.58 -0.63 1.61; O -3.12 0.68 -0.71; O 2.82 1.68 0.76; O 1.16 1.76 -2.72", "imaginary_wavenumber_cm⁻¹": 67}, "end": {"metals_about_the_emptied_site": "InGaZn2"}, "end_over_the_start_eV": {"r²SCAN": 0.63, "HSE06": 0.69, "DD-PBE0": 0.69, "HISS": 0.67, "HSE06, relaxed": 0.73}, "barrier_eV": {"r²SCAN": 1.17, "HSE06": 1.07, "DD-PBE0": 1.07, "HISS": 0.99, "HSE06, relaxed": 1.05}, "barrier's_range_across_methods": {"eV": 0.17, "percent_of_their_mean": 16}, "zero-point_change_eV": 0.02, "other_saddles_that_slow_it": [{"over_r²SCAN's_highest_eV": {"r²SCAN": -0.09, "HSE06": -0.07, "DD-PBE0": -0.08, "HISS": -0.14}, "imaginary_wavenumber_cm⁻¹": 90, "zero-point_change_eV": 0.05, "prefactor_THz": {"100 °C": 6.0, "250 °C": 8.5, "400 °C": 9.8}}], "rates": {"100 °C": {"prefactor_THz": 15.0, "log10_of_the_rate_per_second": {"r²SCAN": -2.6, "HSE06": -1.4, "DD-PBE0": -1.3, "HISS": -0.2, "HSE06, relaxed": -1.2}, "range_in_decades": 2.4}, "250 °C": {"prefactor_THz": 19.0, "log10_of_the_rate_per_second": {"r²SCAN": 1.9, "HSE06": 2.8, "DD-PBE0": 2.8, "HISS": 3.7, "HSE06, relaxed": 3.0}, "range_in_decades": 1.8}, "400 °C": {"prefactor_THz": 21.0, "log10_of_the_rate_per_second": {"r²SCAN": 4.4, "HSE06": 5.1, "DD-PBE0": 5.1, "HISS": 5.8, "HSE06, relaxed": 5.2}, "range_in_decades": 1.4}}, "notes": ["Its rates count the other saddle given too, while the barrier and the prefactor beside them are those of r²SCAN's highest alone. A height over it is from single points at both saddles, as the search left them, with spin tested only at a narrow gap. Relaxed HSE06 takes HSE06's."]}, {"hop": "the vacancy moves", "saddles_on_the_way": 3, "at_the_highest": "a rearrangement on the way", "film's_change": {"furthest_move": "O by 2.37 Å", "move_over_0.5_Å": "20 O, 4 Zn, 5 In and 2 Ga", "bonds_broken": "8 In–O, 2 Ga–O and 5 Zn–O", "bonds_made": "7 In–O and 7 Zn–O"}, "saddle": {"its_unstable_mode_moves_most": "O", "moving_O's_metals": "Zn at 2.01 Å (4 O), In at 2.16 Å (6 O), In at 2.18 Å (6 O)", "atoms_within_3.5_Å_of_the_moving_O_xyz": "O 0.00 0.00 0.00; Zn 0.24 -1.32 -1.49; In 0.18 2.05 0.67; In 0.43 -1.03 1.87; O 0.56 -2.61 -0.01; O -0.79 2.29 -1.27; Zn -2.21 1.09 -1.26; O 1.05 1.17 2.34; O 1.61 -0.17 -2.43; Zn 0.81 1.74 -2.35; In 2.92 0.33 -0.79; O 2.00 2.26 -0.65; Zn -2.72 -1.52 0.68; O -1.48 -1.92 2.08; O -3.25 0.28 0.24; O -1.51 2.14 2.05", "imaginary_wavenumber_cm⁻¹": 64}, "end": {"metals_about_the_emptied_site": "InZn2"}, "end_over_the_start_eV": {"r²SCAN": -0.08, "HSE06": -0.17, "DD-PBE0": -0.17, "HISS": -0.19, "HSE06, relaxed": -0.14}, "barrier_eV": {"r²SCAN": 1.29, "HSE06": 1.21, "DD-PBE0": 1.21, "HISS": 1.18, "HSE06, relaxed": 1.23}, "barrier's_range_across_methods": {"eV": 0.11, "percent_of_their_mean": 9}, "zero-point_change_eV": -0.01, "rates": {"100 °C": {"prefactor_THz": 250.0, "log10_of_the_rate_per_second": {"r²SCAN": -3.0, "HSE06": -1.9, "DD-PBE0": -2.0, "HISS": -1.5, "HSE06, relaxed": -2.2}, "range_in_decades": 1.5}, "250 °C": {"prefactor_THz": 300.0, "log10_of_the_rate_per_second": {"r²SCAN": 2.1, "HSE06": 2.8, "DD-PBE0": 2.8, "HISS": 3.1, "HSE06, relaxed": 2.7}, "range_in_decades": 1.0}, "400 °C": {"prefactor_THz": 320.0, "log10_of_the_rate_per_second": {"r²SCAN": 4.9, "HSE06": 5.5, "DD-PBE0": 5.4, "HISS": 5.7, "HSE06, relaxed": 5.3}, "range_in_decades": 0.8}}}]}, {"charge": "0", "start": {"vacant_O_site_in_the_perfect_film": {"its_metals_(and_how_many_O_each_has)": "Zn at 1.90 Å (4 O), Zn at 1.93 Å (4 O), Zn at 2.06 Å (4 O), In at 2.20 Å (5 O)", "Bader_charge_e": -1.27, "electron's_potential_energy_over_the_mean_at_O_eV": -0.1}, "trapped_electrons": {"of_the_highest_filled_level": "Zn with 3 O has 17% (and gains 0.49 e), Zn with 3 O has 16% (and gains 0.37 e), In with 4 O has 9% (and gains 0.29 e)", "closest_of_those_metals": "Zn–Zn at 2.45 Å, against 3.15 in the perfect film"}}, "search": "12 relaxations at neighbouring places, 15 NEBs and 15 saddles", "ionising": "It can give electrons to the conduction band. In r²SCAN the lowest such way found has its top 0.56 eV over the start. That is only an upper bound, and has no rate, since the band lies well over its true edge at this k-point. That way is lower than any hop that was found at this charge, so in r²SCAN it would probably ionise first.", "hops": [{"hop": "the vacancy moves", "saddles_on_the_way": 2, "film's_change": {"furthest_move": "O by 2.89 Å", "move_over_0.5_Å": "1 O and 2 Zn", "bonds_broken": "3 In–O and 1 Zn–O", "bonds_made": "2 In–O and 3 Zn–O"}, "saddle": {"its_unstable_mode_moves_most": "O", "moving_O's_metals": "Zn at 1.86 Å (2 O), Zn at 1.93 Å (4 O), Zn at 1.94 Å (4 O), In at 2.62 Å (6 O)", "atoms_within_3.5_Å_of_the_moving_O_xyz": "O 0.00 0.00 0.00; Zn 0.76 -1.45 0.89; Zn -1.69 0.89 -0.26; Zn 0.79 1.00 -1.47; O -0.48 2.42 -0.17; In 0.61 2.01 1.57; O 2.29 -0.31 -1.55; O 0.61 -3.06 -0.10; O -2.83 0.15 1.33; O 2.50 2.16 0.48; Zn -2.32 -1.62 1.90; In 3.41 0.29 0.10; O -1.98 -2.80 0.33", "imaginary_wavenumber_cm⁻¹": 130}, "end": {"trapped_electrons": {"of_the_highest_filled_level": "Zn with 2 O has 20% (and gains 0.65 e), In with 4 O has 11% (and gains 0.43 e)", "closest_of_those_metals": "Zn–In at 2.65 Å, against 3.42 in the perfect film"}, "metals_about_the_emptied_site": "In3Zn"}, "end_over_the_start_eV": {"r²SCAN": 0.44, "HSE06": 0.39, "DD-PBE0": 0.39, "HISS": 0.38, "HSE06, relaxed": 0.39}, "barrier_eV": {"r²SCAN": 2.01, "HSE06": 2.09, "DD-PBE0": 2.12, "HISS": 2.26, "HSE06, relaxed": 2.08}, "barrier's_range_across_methods": {"eV": 0.25, "percent_of_their_mean": 12}, "zero-point_change_eV": 0.0, "other_saddles_that_slow_it": [{"over_r²SCAN's_highest_eV": {"r²SCAN": -0.03, "HSE06": 0.12, "DD-PBE0": 0.18, "HISS": 0.37}, "imaginary_wavenumber_cm⁻¹": 77, "zero-point_change_eV": -0.03, "prefactor_THz": {"100 °C": 16.0, "250 °C": 15.0, "400 °C": 14.0}}], "rates": {"100 °C": {"prefactor_THz": 14.0, "log10_of_the_rate_per_second": {"DD-PBE0": -17.9}}, "250 °C": {"prefactor_THz": 14.0, "log10_of_the_rate_per_second": {"DD-PBE0": -9.0}}, "400 °C": {"prefactor_THz": 15.0, "log10_of_the_rate_per_second": {"DD-PBE0": -4.1}}}, "notes": ["At the saddle, in r²SCAN, the highest filled level lies over the conduction edge or within 0.3 eV of it, so in a larger cell the band may take its electrons.", "Its rates count the other saddle given too, while the barrier and the prefactor beside them are those of r²SCAN's highest alone. A height over it is from single points at both saddles, as the search left them, with spin tested only at a narrow gap.", "It has no rate in HSE06, HISS and relaxed HSE06, where at another of its saddles the highest filled level lies over the conduction edge or within 0.3 eV of it."]}]}], "note_on_the_runs": "A run of rough relaxations has up to four, with the time of all and the steps of the longest.", "run_times": ["rough r²SCAN relaxations of a search, in our DFT code, 6 runs (160 atoms): 235 to 625 s each on 8 vCPUs (AMD EPYC, Intel Xeon).", "rough r²SCAN bands, with their saddles and descents, in our DFT code, 56 runs (160 atoms): 115 to 1,635 s each on 8 vCPUs (AMD EPYC, Intel Xeon).", "r²SCAN saddle search and single point, in our DFT code, 5 runs (160 atoms): 258 to 458 s each on 8 vCPUs (AMD EPYC).", "single points in HSE06, DD-PBE0, HISS, with the search for lower states, in our DFT code, 8 runs (160 atoms): 38 to 95 s each on one H200.", "HSE06 saddle search and single point, in our DFT code, 4 runs (160 atoms): 30 to 52 s each on one H200.", "r²SCAN relaxation and single point, in our DFT code, 4 runs (160 atoms): 237 to 269 s each on 8 vCPUs (AMD EPYC).", "HSE06 relaxation and single point, in our DFT code, 4 runs (160 atoms): 22 to 32 s each on one H200.", "the whole cell's rough r²SCAN force constants, by finite differences, in our DFT code, 6 runs (160 atoms): 160 to 205 s each on one H200.", "the whole cell's rough r²SCAN force constants, by finite differences, in our DFT code (160 atoms): 3,021 s on 16 vCPUs (AMD EPYC).", "single points in r²SCAN, HSE06, DD-PBE0, HISS, with the search for lower states, in our DFT code, 8 runs (160 atoms): 38 to 131 s each on one H100.", "the whole cell's rough r²SCAN force constants, by finite differences, in our DFT code, 2 runs (160 atoms): 159 to 177 s each on one H100."]}